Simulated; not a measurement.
{"formula": "ScFe6Ge6", "space_group": "Cmcm", "property": "magnetic ground state among collinear orders", "method": {"name": "r²SCAN", "program": "dft", "known_error": "On metals of V to Ni other than oxides and halides in our tests, it told rightly whether a magnet has a net moment or is an antiferromagnet in 82 of 96, made strong magnets' net moments 14% too large on average, and gave moments to 13 of 22 that have no magnetic order. Its competing phases and elements may have used any of our builds. Put on one zero, their energies agreed within 0.13 meV per atom in nine of ten, but about one magnetic run in fifty ended in another state."}, "notes": ["The moments are spins alone, and a site's is that within a sphere whose radius is about 0.4 of its atom's shortest bond.", "A label such as Fe1 counts that element's sites, in the structure's order.", "Plain r²SCAN's moments in the antiferromagnetic metals that we tested were about right where the measured ones are large, but 1 to 2 μB too high where those are about 2 μB or less. Plain r²SCAN also gives moments, small or large, to many metals that have no magnetic order."], "caution": "Some of these results are doubtful; see the notes after them.", "structure": {"cell": {"a": 8.102, "b": 17.526, "c": 5.068}, "sites": [["Sc", "4c", 0, 0.1261, 0.25], ["Fe", "8d", 0.25, 0.25, 0], ["Fe", "8e", 0.2487, 0, 0], ["Fe", "8g", 0.2495, 0.375, 0.25], ["Ge", "4c", 0, 0.2921, 0.25], ["Ge", "4c", 0, 0.4597, 0.25], ["Ge", "4c", 0, 0.793, 0.25], ["Ge", "4c", 0, 0.9578, 0.25], ["Ge", "8g", 0.158, 0.6249, 0.25]], "relaxed_in": "r²SCAN", "starting_structure": "a guess, made by putting other elements into another crystal's structure, and relaxing or resizing it with learned potentials"}, "values": {"magnetic_order": "antiferromagnetic", "kind_of_order_is_decided_in_this_method": true, "net_moment_μB_per_formula_unit": 0.0, "site_moments_μB": {"Fe1": [2.51, -2.51], "Fe2": [2.51, -2.51], "Fe3": [2.51, -2.51], "Ge5": [0.04, -0.04]}, "list_of_orders": [{"order": "the ground state's order (spins opposed in none of the Fe2–Fe3 pairs at 2.53 Å, none of the Fe1–Fe3 pairs at 2.53 Å and all of the Fe2–Fe2 pairs at 4.05 Å)", "energy_meV_per_magnetic_atom": -15.2}, {"order": "parallel spins", "energy_meV_per_magnetic_atom": 0}, {"order": "spins opposed in none of the Fe2–Fe3 pairs at 2.53 Å, 1/4 of the Fe1–Fe3 pairs at 2.53 Å and none of the Fe2–Fe2 pairs at 4.05 Å", "energy_meV_per_magnetic_atom": 34}, {"order": "spins opposed in all of the Fe2–Fe3 pairs at 2.53 Å, none of the Fe1–Fe3 pairs at 2.53 Å and all of the Fe2–Fe2 pairs at 4.05 Å", "energy_meV_per_magnetic_atom": 91}]}, "ground_state": {"method": "r²SCAN", "program": "dft", "energy_above_hull_meV_per_atom": 0}, "notes_on_the_results": {"notes": ["By their coarse meshes of k-points, the list's energies can be several meV off.", "Spins are parallel out to 2.53 Å, and opposed in all of the Fe2–Fe2 pairs at 4.03 Å and in all of the Fe3–Fe3 pairs at 4.04 Å. The spins form alternating (100) layers, 4.1 Å apart.", "This is the lowest state found from 73 collinear starts. The list's distances and energies, per Fe, are from rougher runs with fewer k-points, on the structure relaxed from parallel spins. With the two compared states relaxed and with the full k-points, this state lies 15.6 meV per Fe below parallel spins. The list leaves out further states, from +38 up."]}}